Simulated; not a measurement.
{"material": "P6₃/mmc Co(0001) on Cmce P(010)", "family": "metals on semiconductors and insulators", "design": {"substrate": "P", "film": "Co", "fit": 1}, "method": "One abrupt interface between two stoichiometric slabs in vacuum, at 0 K, with the film strained to the substrate. Indices are on the axes of each space group's standard setting. Each crystal was relaxed beforehand in r²SCAN+rVV10 in VASP. The learned potential PET-MAD ranked its faces and endings, and with D3 chose the arrangement, and but for magnetic metals and some other magnets set the film's thinning and inner displacements and each slab's far face, which DFT holds as they are. r²SCAN+rVV10 in our DFT code (PAW, 480 eV, dipole correction) relaxed up to 6 Å on each side of the interface, and the same atoms of each slab alone, for up to three pairs of endings. The values are those of the pair with the highest work of separation less the cost of its two cuts, which is the potential's less what the bare slabs gain in DFT. Band edges are those of the unstrained bulk crystals in HSE06, plus any spin–orbit shift from r²SCAN in VASP, lined up by the atoms' potentials in each slab's middle, and followed to the interface along any field there.", "check_against_measurements": {"summary": "The barriers were compared with published measurements on 249 pairs, whatever face was measured and with a pair's two barriers related by its measured gap, and were 0.45 eV off for electrons and 0.53 for holes (root mean square), with the largest misses on wide gaps. Their differences between two substrates under one metal beat predicting none, though for electrons only narrowly without the gaps of over 5 eV, but those between two metals on one substrate didn't: they were 0.44 eV off against 0.38, though 70% of those measured at 0.2 eV or more had the right sign. The works were compared with those of 62 pairs, mostly from liquid drops on ceramics or glass and then raised by 28% (the median by which the solid metals' calculated surface energies exceed their liquids' measured surface tensions), and were 0.76 J/m² too high on average, most of all on nitrides, SiC and diamond, and their differences were worse than predicting none (1.04 against 0.54 J/m²). The dipole is unchecked. Where two metals' barriers were calculated to differ by 0.65 eV or more, the measured difference was typically a third of that, so a ranking of metals is the calculation's, and may not hold in real contacts. The 25 electron barriers that were calculated at 0.6 eV or less, with 1.5 eV or more for holes, were 0.5 eV too low on average. About a fifth of the library was added after this comparison: most of its magnets, ordered alloys and semimetals, every crystal of over 24 atoms, and those with Pr, Nd or a noble gas. Eleven electron barriers with those metals, seven of them Cr's, were then 0.77 eV off, or 0.43 without Cr on BN, which was 2.2 eV too low. Three more were stopped unfinished.", "properties": {"electron barrier": {"bar": "missed, with an error in a change of substrate of 0.63 eV, against a bar of 0.40 and 1.31 for predicting no change", "least_change_taken_as_resolved": "0.65 eV"}, "hole barrier": {"bar": "missed, with an error in a change of substrate of 0.80 eV, against a bar of 0.40 and 1.71 for predicting no change", "least_change_taken_as_resolved": "0.8 eV"}}, "failed": {"a barrier's change between two metals on one substrate": "an error of 0.44 eV, against a bar of 0.40 and 0.38 for predicting no change", "work of separation": "an error in a change of 1.04 J/m², against a bar of 0.45 and 0.54 for predicting no change"}}, "known_limit": "Against measurements of liquid metals on crystals with a gap, this method's works of separation did worse than predicting no change. They are those of ideal, clean faces, and can be many times the measured ones, above all on diamond, SiC and nitrides. Our DFT code often warns that a k-mesh, which is shifted off Γ, lacks the crystal's symmetry. For 107 bulk crystals with that warning, the HSE06 gaps were within 0.1 eV of VASP's. Its effect on the slabs is untested.", "warnings": ["Nothing tests how far the two crystals would react in time, or whether this interface could be grown. Other faces, endings or oxygen contents can give very different values."], "caution": "Some of these results are doubtful; see the notes after them.", "substrate": {"formula": "P", "space_group": "Cmce", "lattice_lengths_A": [3.287, 10.659, 4.484], "face": "(010)", "cells_in_the_ending": 1, "outer_planes_before_relaxing": "P₂, P₂ at 2.1 Å", "hse06_gap_eV": 0.39, "r2scan_rvv10_gap_without_spin_orbit_coupling_eV": 0.01, "spin_orbit_coupling_included": false, "bare_ionisation_energy_eV": 4.66, "bare_electron_affinity_eV": 4.27}, "film": {"formula": "Co", "space_group": "P6_3/mmc", "lattice_lengths_A": [2.466, 2.466, 4.003], "face": "(0001)", "cells_in_the_ending": 1, "outer_planes_before_relaxing": "Co, Co at 2.0 Å", "note": "The lattice lengths are the unstrained crystal's, and the bare levels the strained film's.", "bare_work_function_eV": 4.92}, "fit": "8 cells of Co(0001) on 3 of P(010), with [1-100] along [001], in 44.2 Å² and 108 atoms; the film is strained by +5.0% and +0.0% in the plane and −2.7% along its normal", "values": {"electron_barrier_eV": 0.27, "hole_barrier_eV": 0.12, "work_of_separation_J_per_m2": 2.01, "shortest_distance_across_A": 2.2, "interface_dipole_eV": 0.38}, "standard_errors": {"electron_barrier_eV": 0.2, "hole_barrier_eV": 0.2, "interface_dipole_eV": 0.2}, "definitions": {"electron_barrier_eV": "The substrate's conduction edge less the Fermi level.", "hole_barrier_eV": "The Fermi level less the substrate's valence edge.", "work_of_separation_J_per_m2": "The energy to part the interface into two relaxed slabs, with the film still strained.", "shortest_distance_across_A": "The shortest distance between an atom of the substrate and one of the film.", "interface_dipole_eV": "How far joining raises the film's levels against the substrate's, from where a common vacuum level puts them.", "standard_errors": "Rough allowances for tied endings, a field in a slab, charge in r²SCAN's bands or a semimetal's gap on the k-mesh. They aren't statistical, and leave out the method's own error."}, "search": ["the learned potential PET-MAD, with D3's dispersion, relaxed 32 placings, and has a work of separation of 3.15 J/m² for this one", "P ends, before relaxing and in one cell of its face, in P₂, P₂ at 2.1 Å", "Co ends, before relaxing and in one cell of its face, in Co, Co at 2.0 Å", "the potential has no spin, and was given Ni in place of Co", "in the search, ferromagnetic Co kept its bulk's structure throughout"], "other_endings": [], "bonding": "shortest distance across 2.20 Å (Co–P, the film's atom first); contacts within 1.17 times their covalent radii and 0.7 Å of both atoms' shortest: Co–P 22.6 per nm² at 2.20–2.71 Å", "structure": {"cell_A": [[0.0, 4.484, 0.0], [-9.861, 0.0, 0.0], [0.0, 0.0, 50.4]], "symbols": "P P P P P P P P P P P P P P P P P P P P P P P P P P P P P P P P P P P P P P P P P P P P P P P P P P P P P P P P P P P P Co Co Co Co Co Co Co Co Co Co Co Co Co Co Co Co Co Co Co Co Co Co Co Co Co Co Co Co Co Co Co Co Co Co Co Co Co Co Co Co Co Co Co Co Co Co Co Co", "substrate_atoms": 60, "positions_from_the_learned_potential_A": [[-4.94, 1.89, 7.69], [-6.58, 0.44, 7.68], [-4.94, 2.67, 9.78], [-6.58, 4.14, 9.77], [-6.57, 1.85, 12.99], [-4.93, 0.39, 12.99], [-6.57, 2.63, 15.1], [-4.93, 4.1, 15.1], [-4.93, 1.85, 18.32], [-6.57, 0.39, 18.32], [-4.93, 2.63, 20.43], [-6.57, 4.1, 20.43], [-6.57, 1.85, 23.65], [-4.93, 0.39, 23.65], [-6.57, 2.63, 25.76], [-4.93, 4.1, 25.76], [-4.89, 1.77, 28.85], [-6.57, 0.35, 28.85], [-4.92, 2.59, 30.93], [-6.56, 4.02, 30.94], [-1.65, 1.89, 7.69], [-3.3, 0.44, 7.68], [-1.65, 2.67, 9.78], [-3.3, 4.14, 9.77], [-3.29, 1.85, 12.99], [-1.64, 0.39, 12.99], [-3.29, 2.63, 15.1], [-1.64, 4.1, 15.1], [-1.64, 1.85, 18.32], [-3.29, 0.39, 18.32], [-1.64, 2.63, 20.43], [-3.29, 4.1, 20.43], [-3.29, 1.85, 23.65], [-1.64, 0.39, 23.65], [-3.29, 2.63, 25.76], [-1.64, 4.1, 25.76], [-1.62, 1.8, 29.02], [-3.23, 0.33, 28.95], [-1.6, 2.51, 31.18], [-3.24, 4.0, 31.08], [-8.23, 1.89, 7.69], [-0.01, 0.44, 7.68], [-8.23, 2.67, 9.78], [-0.01, 4.14, 9.77], [0.0, 1.85, 12.99], [-8.22, 0.39, 12.99], [0.0, 2.63, 15.1], [-8.22, 4.1, 15.1], [-8.22, 1.85, 18.32], [0.0, 0.39, 18.32], [-8.22, 2.63, 20.43], [0.0, 4.1, 20.43], [0.0, 1.85, 23.65], [-8.22, 0.39, 23.65], [0.0, 2.63, 25.76], [-8.22, 4.1, 25.76], [-8.24, 1.78, 28.9], [-0.01, 0.33, 29.0], [-8.23, 2.62, 31.0], [-0.03, 4.07, 31.17], [-1.5, 3.02, 42.72], [-2.73, 2.28, 40.77], [-1.5, 3.02, 38.83], [-2.73, 2.28, 36.88], [-1.5, 3.02, 34.93], [-2.73, 2.28, 32.99], [-3.96, 3.02, 42.72], [-5.2, 2.28, 40.77], [-3.96, 3.02, 38.83], [-5.2, 2.28, 36.88], [-3.96, 3.02, 34.93], [-5.2, 2.28, 32.99], [-2.73, 0.78, 42.72], [-3.96, 0.03, 40.77], [-2.73, 0.78, 38.83], [-3.96, 0.03, 36.88], [-2.73, 0.78, 34.93], [-3.96, 0.03, 32.99], [-6.43, 3.02, 42.72], [-7.66, 2.28, 40.77], [-6.43, 3.02, 38.83], [-7.66, 2.28, 36.88], [-6.43, 3.02, 34.93], [-7.66, 2.28, 32.99], [-5.2, 0.78, 42.72], [-6.43, 0.03, 40.77], [-5.2, 0.78, 38.83], [-6.43, 0.03, 36.88], [-5.2, 0.78, 34.93], [-6.43, 0.03, 32.99], [-8.9, 3.02, 42.72], [-0.27, 2.28, 40.77], [-8.9, 3.02, 38.83], [-0.27, 2.28, 36.88], [-8.9, 3.02, 34.93], [-0.27, 2.28, 32.99], [-7.66, 0.78, 42.72], [-8.9, 0.03, 40.77], [-7.66, 0.78, 38.83], [-8.9, 0.03, 36.88], [-7.66, 0.78, 34.93], [-8.9, 0.03, 32.99], [-0.27, 0.78, 42.72], [-1.5, 0.03, 40.77], [-0.27, 0.78, 38.83], [-1.5, 0.03, 36.88], [-0.27, 0.78, 34.93], [-1.5, 0.03, 32.99]], "relaxed_positions_A": [[-4.94, 1.89, 7.69], [-6.58, 0.44, 7.68], [-4.94, 2.67, 9.78], [-6.58, 4.14, 9.77], [-6.57, 1.85, 12.99], [-4.93, 0.39, 12.99], [-6.57, 2.63, 15.1], [-4.93, 4.1, 15.1], [-4.93, 1.85, 18.32], [-6.57, 0.39, 18.32], [-4.93, 2.63, 20.43], [-6.57, 4.1, 20.43], [-6.57, 1.85, 23.65], [-4.93, 0.39, 23.65], [-6.57, 2.63, 25.76], [-4.93, 4.1, 25.76], [-4.9, 1.75, 28.79], [-6.57, 0.31, 28.79], [-4.93, 2.55, 30.88], [-6.55, 4.01, 30.9], [-1.65, 1.89, 7.69], [-3.3, 0.44, 7.68], [-1.65, 2.67, 9.78], [-3.3, 4.14, 9.77], [-3.29, 1.85, 12.99], [-1.64, 0.39, 12.99], [-3.29, 2.63, 15.1], [-1.64, 4.1, 15.1], [-1.64, 1.85, 18.32], [-3.29, 0.39, 18.32], [-1.64, 2.63, 20.43], [-3.29, 4.1, 20.43], [-3.29, 1.85, 23.65], [-1.64, 0.39, 23.65], [-3.29, 2.63, 25.76], [-1.64, 4.1, 25.76], [-1.62, 1.78, 28.9], [-3.24, 0.31, 28.87], [-1.61, 2.51, 31.1], [-3.28, 3.97, 31.02], [-8.23, 1.89, 7.69], [-0.01, 0.44, 7.68], [-8.23, 2.67, 9.78], [-0.01, 4.14, 9.77], [0.0, 1.85, 12.99], [-8.22, 0.39, 12.99], [0.0, 2.63, 15.1], [-8.22, 4.1, 15.1], [-8.22, 1.85, 18.32], [0.0, 0.39, 18.32], [-8.22, 2.63, 20.43], [0.0, 4.1, 20.43], [0.0, 1.85, 23.65], [-8.22, 0.39, 23.65], [0.0, 2.63, 25.76], [-8.22, 4.1, 25.76], [-8.22, 1.77, 28.82], [-0.0, 0.32, 28.9], [-8.2, 2.59, 30.93], [0.02, 4.05, 31.07], [-1.5, 3.05, 42.81], [-2.73, 2.3, 40.86], [-1.5, 3.05, 38.91], [-2.73, 2.25, 36.96], [-1.5, 3.12, 34.95], [-2.73, 2.29, 33.06], [-3.96, 3.05, 42.81], [-5.2, 2.3, 40.86], [-3.96, 3.05, 38.91], [-5.2, 2.25, 36.97], [-3.98, 3.09, 34.95], [-5.19, 2.21, 33.07], [-2.73, 0.81, 42.81], [-3.96, 0.06, 40.86], [-2.73, 0.81, 38.91], [-3.96, 0.01, 36.98], [-2.74, 0.85, 34.96], [-3.93, 0.04, 33.04], [-6.43, 3.05, 42.81], [-7.66, 2.3, 40.86], [-6.43, 3.05, 38.91], [-7.66, 2.25, 36.97], [-6.44, 3.05, 34.95], [-7.7, 2.22, 33.06], [-5.2, 0.81, 42.81], [-6.43, 0.06, 40.86], [-5.2, 0.81, 38.91], [-6.43, 0.01, 36.98], [-5.2, 0.81, 34.97], [-6.44, 0.01, 33.06], [-8.9, 3.05, 42.81], [-0.27, 2.3, 40.86], [-8.9, 3.05, 38.91], [-0.27, 2.25, 36.96], [-8.89, 3.09, 34.95], [-0.29, 2.3, 33.05], [-7.66, 0.81, 42.81], [-8.9, 0.06, 40.86], [-7.66, 0.81, 38.91], [-8.9, 0.01, 36.97], [-7.66, 0.82, 34.98], [-8.92, 0.05, 33.04], [-0.27, 0.81, 42.81], [-1.5, 0.06, 40.86], [-0.27, 0.81, 38.91], [-1.5, 0.01, 36.97], [-0.27, 0.86, 34.95], [-1.49, 0.11, 33.0]], "largest_force_eV_per_A": 0.037}, "notes_on_the_results": {"warnings": ["r²SCAN all but closes P's gap, so its edges are less sure.", "The Fermi level has reached r²SCAN's own valence band, whose carriers hold it back, so the barriers are less sure. The edges are read just behind the relaxed atoms."]}, "run_times": ["structure search with the learned potential PET-MAD and D3 (108 atoms): 160 s on 16 vCPUs (AMD EPYC).", "r²SCAN+rVV10 potentials and edges of a bulk crystal in our DFT code (4 atoms): 6 s on 16 vCPUs (AMD EPYC).", "HSE06 band edges of a bulk crystal in our DFT code (4 atoms): 7 s on 16 vCPUs (AMD EPYC).", "r²SCAN+rVV10 relaxation of a slab in our DFT code, 3 runs (48 to 108 atoms): 39 to 1,138 s each on 16 vCPUs (AMD EPYC, Intel Xeon).", "r²SCAN+rVV10 single point of a slab in our DFT code (108 atoms): 443 s on 60 vCPUs (Intel Xeon).", "r²SCAN+rVV10 single point of a slab in our DFT code, 2 runs (48 to 60 atoms): 73 to 159 s each on 16 vCPUs (Intel Xeon)."]}